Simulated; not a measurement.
{"material": "P4/nmm ZrSiS(001) on I-42d AgGaSe₂(101)", "family": "metals on semiconductors and insulators", "design": {"substrate": "AgGaSe2", "film": "ZrSiS", "fit": 1}, "method": "One abrupt interface between two stoichiometric slabs in vacuum, at 0 K, with the film strained to the substrate. Indices are on the axes of each space group's standard setting. Each crystal was relaxed beforehand in r²SCAN+rVV10 in VASP. The learned potential PET-MAD ranked its faces and endings, and with D3 chose the arrangement, and but for magnetic metals and some other magnets set the film's thinning and inner displacements and each slab's far face, which DFT holds as they are. r²SCAN+rVV10 in our DFT code (PAW, 480 eV, dipole correction) relaxed up to 6 Å on each side of the interface, and the same atoms of each slab alone, for up to three pairs of endings. The values are those of the pair with the highest work of separation less the cost of its two cuts, which is the potential's less what the bare slabs gain in DFT. Band edges are those of the unstrained bulk crystals in HSE06, plus any spin–orbit shift from r²SCAN in VASP, lined up by the atoms' potentials in each slab's middle, and followed to the interface along any field there.", "check_against_measurements": {"summary": "The barriers were compared with published measurements on 249 pairs, whatever face was measured and with a pair's two barriers related by its measured gap, and were 0.45 eV off for electrons and 0.53 for holes (root mean square), with the largest misses on wide gaps. Their differences between two substrates under one metal beat predicting none, though for electrons only narrowly without the gaps of over 5 eV, but those between two metals on one substrate didn't: they were 0.44 eV off against 0.38, though 70% of those measured at 0.2 eV or more had the right sign. The works were compared with those of 62 pairs, mostly from liquid drops on ceramics or glass and then raised by 28% (the median by which the solid metals' calculated surface energies exceed their liquids' measured surface tensions), and were 0.76 J/m² too high on average, most of all on nitrides, SiC and diamond, and their differences were worse than predicting none (1.04 against 0.54 J/m²). The dipole is unchecked. Where two metals' barriers were calculated to differ by 0.65 eV or more, the measured difference was typically a third of that, so a ranking of metals is the calculation's, and may not hold in real contacts. The 25 electron barriers that were calculated at 0.6 eV or less, with 1.5 eV or more for holes, were 0.5 eV too low on average. About a fifth of the library was added after this comparison: most of its magnets, ordered alloys and semimetals, every crystal of over 24 atoms, and those with Pr, Nd or a noble gas. Eleven electron barriers with those metals, seven of them Cr's, were then 0.77 eV off, or 0.43 without Cr on BN, which was 2.2 eV too low. Three more were stopped unfinished.", "properties": {"electron barrier": {"bar": "missed, with an error in a change of substrate of 0.63 eV, against a bar of 0.40 and 1.31 for predicting no change", "least_change_taken_as_resolved": "0.65 eV"}, "hole barrier": {"bar": "missed, with an error in a change of substrate of 0.80 eV, against a bar of 0.40 and 1.71 for predicting no change", "least_change_taken_as_resolved": "0.8 eV"}}, "failed": {"a barrier's change between two metals on one substrate": "an error of 0.44 eV, against a bar of 0.40 and 0.38 for predicting no change", "work of separation": "an error in a change of 1.04 J/m², against a bar of 0.45 and 0.54 for predicting no change"}}, "known_limit": "Against measurements of liquid metals on crystals with a gap, this method's works of separation did worse than predicting no change. They are those of ideal, clean faces, and can be many times the measured ones, above all on diamond, SiC and nitrides. Our DFT code often warns that a k-mesh, which is shifted off Γ, lacks the crystal's symmetry. For 107 bulk crystals with that warning, the HSE06 gaps were within 0.1 eV of VASP's. Its effect on the slabs is untested.", "warnings": ["Nothing tests how far the two crystals would react in time, or whether this interface could be grown. Other faces, endings or oxygen contents can give very different values."], "caution": "Some of these results are doubtful; see the notes after them.", "substrate": {"formula": "AgGaSe2", "space_group": "I-42d", "lattice_lengths_A": [5.982, 5.982, 10.955], "face": "(101)", "cells_in_the_ending": 1, "outer_planes_before_relaxing": "Ag, Se at 0.7 Å, Ag at 1.3 Å, Se at 2.1 Å", "on_the_relaxed_bare_face": "each element's outermost atom lies at a depth of 0.0 Å for Se, 0.5 Å for Ag and 2.2 Å for Ga", "hse06_gap_eV": 1.39, "r2scan_rvv10_gap_without_spin_orbit_coupling_eV": 0.83, "spin_orbit_coupling_included": true, "bare_ionisation_energy_eV": 5.78, "bare_electron_affinity_eV": 4.39}, "film": {"formula": "ZrSiS", "space_group": "P4/nmm", "lattice_lengths_A": [3.544, 3.544, 8.116], "face": "(001)", "cells_in_the_ending": 1, "outer_planes_before_relaxing": "S, Zr at 0.9 Å", "on_the_relaxed_bare_face": "each element's outermost atom lies at a depth of 0.0 Å for S, 1.0 Å for Zr and 3.1 Å for Si", "note": "The lattice lengths are the unstrained crystal's, and the bare levels the strained film's.", "bare_work_function_eV": 4.84}, "fit": "9 cells of ZrSiS(001) on 3 of AgGaSe₂(101), with [100] along [1-3-1], in 112.0 Å² and 228 atoms; the film is strained by +2.9% and −3.7% in the plane and +0.5% along its normal", "values": {"electron_barrier_eV": 0.53, "hole_barrier_eV": 0.85, "work_of_separation_J_per_m2": 0.33, "shortest_distance_across_A": 2.71, "interface_dipole_eV": -0.09}, "standard_errors": {}, "definitions": {"electron_barrier_eV": "The substrate's conduction edge less the Fermi level.", "hole_barrier_eV": "The Fermi level less the substrate's valence edge.", "work_of_separation_J_per_m2": "The energy to part the interface into two relaxed slabs, with the film still strained.", "shortest_distance_across_A": "The shortest distance between an atom of the substrate and one of the film.", "interface_dipole_eV": "How far joining raises the film's levels against the substrate's, from where a common vacuum level puts them."}, "search": ["the learned potential PET-MAD, with D3's dispersion, relaxed 32 placings of 2 pairs of endings, and has a work of separation of 0.33 J/m² for this one", "AgGaSe₂ ends, before relaxing and in one cell of its face, in Ag, Se at 0.7 Å, Ag at 1.3 Å, Se at 2.1 Å", "ZrSiS ends, before relaxing and in one cell of its face, in S, Zr at 0.9 Å"], "other_endings": ["in the same DFT with AgGaSe₂ ending in Se, Ga at 0.5 Å, Se at 1.2 Å, Ga at 1.8 Å, which ranks 0.07 J/m² behind: electron barrier 0.09 eV, hole barrier 1.30 eV, dipole +0.15 eV and work of separation 0.27 J/m², with a bare ionisation energy of 5.99 eV for AgGaSe₂ and S–Se nearest across (its joined cell's furthest atom, of Ga, moved 0.78 Å; less sure, for charge in r²SCAN's own bands)"], "bonding": "shortest distance across 2.71 Å (S–Ag, the film's atom first); contacts within 1.17 times their covalent radii and 0.7 Å of both atoms' shortest: S–Ag 3.6 per nm² at 2.71–2.88 Å, Zr–Ag 0.9 per nm² at 3.18 Å, Zr–Se 0.9 per nm² at 3.44 Å", "structure": {"cell_A": [[8.972, 6.241, 0.0], [-8.972, 6.241, 0.0], [0.0, 0.0, 56.0]], "symbols": "Se Ga Se Ga Se Ag Se Ag Se Ga Se Ga Se Ag Se Ag Se Ga Se Ga Se Ag Se Ag Se Ga Se Ga Se Ag Se Ag Se Ga Se Ga Se Ag Se Ag Se Ga Se Ga Se Ag Se Ag Se Ga Se Ga Se Ag Se Ag Se Ga Se Ga Se Ag Se Ag Se Ga Se Ga Se Ag Se Ag Se Ga Se Ga Se Ag Se Ag Se Ga Se Ga Se Ag Se Ag Se Ga Se Ga Se Ag Se Ag Se Ga Se Ga Se Ag Se Ag Se Ga Se Ga Se Ag Se Ag Se Ga Se Ga Se Ag Se Ag S Zr Si Si Zr S S Zr Si Si Zr S S Zr Si Si Zr S S Zr Si Si Zr S S Zr Si Si Zr S S Zr Si Si Zr S S Zr Si Si Zr S S Zr Si Si Zr S S Zr Si Si Zr S S Zr Si Si Zr S S Zr Si Si Zr S S Zr Si Si Zr S S Zr Si Si Zr S S Zr Si Si Zr S S Zr Si Si Zr S S Zr Si Si Zr S S Zr Si Si Zr S S Zr Si Si Zr S", "substrate_atoms": 120, "positions_from_the_learned_potential_A": [[1.59, 10.21, 7.14], [-6.33, 5.73, 8.23], [-1.37, 7.84, 7.96], [0.0, 9.62, 8.82], [-4.35, 5.36, 9.45], [3.15, 7.46, 10.12], [1.28, 9.18, 10.84], [-5.98, 4.85, 11.46], [-1.5, 6.86, 12.31], [-0.0, 8.69, 12.81], [-4.3, 4.37, 13.47], [2.99, 6.29, 14.12], [1.5, 8.12, 14.62], [2.99, 10.12, 15.43], [-7.66, 5.8, 16.09], [-0.0, 7.72, 16.75], [-4.49, 3.49, 17.56], [-0.0, 11.56, 18.06], [1.68, 7.23, 18.72], [2.99, 9.15, 19.37], [1.5, 10.98, 19.87], [-0.0, 6.75, 20.68], [-1.68, 8.67, 21.34], [-0.0, 10.59, 22.0], [1.5, 6.35, 22.81], [2.99, 8.18, 23.31], [1.68, 10.1, 23.97], [-5.98, 5.78, 24.62], [-1.5, 7.61, 25.12], [-0.0, 9.62, 25.93], [-4.67, 5.29, 26.59], [2.99, 7.18, 27.26], [1.53, 9.25, 27.99], [-5.96, 4.8, 28.56], [-1.21, 6.82, 29.19], [0.14, 8.74, 29.87], [-4.46, 4.28, 30.38], [-3.25, 6.63, 30.7], [1.14, 8.15, 31.9], [3.06, 9.78, 32.43], [4.58, 3.97, 7.14], [5.63, 5.73, 8.23], [1.62, 1.6, 7.96], [2.99, 3.38, 8.82], [7.62, 5.36, 9.45], [-2.83, 7.46, 10.12], [-4.7, 9.18, 10.84], [5.98, 4.85, 11.46], [-7.48, 6.86, 12.31], [2.99, 2.45, 12.81], [-1.31, 10.61, 13.47], [-2.99, 6.29, 14.12], [-4.49, 8.12, 14.62], [-2.99, 10.12, 15.43], [4.3, 5.8, 16.09], [-5.98, 7.72, 16.75], [-1.5, 9.73, 17.56], [2.99, 5.32, 18.06], [-4.3, 7.23, 18.72], [-2.99, 9.15, 19.37], [4.49, 4.74, 19.87], [-5.98, 6.75, 20.68], [1.31, 2.43, 21.34], [2.99, 4.34, 22.0], [-4.49, 6.35, 22.81], [-2.99, 8.18, 23.31], [4.67, 3.86, 23.97], [5.98, 5.78, 24.62], [1.5, 1.37, 25.12], [2.99, 3.37, 25.93], [7.29, 5.29, 26.59], [-3.0, 7.21, 27.28], [-4.5, 9.24, 28.09], [6.01, 4.79, 28.58], [-7.27, 6.77, 29.06], [2.97, 2.41, 29.91], [-1.4, 10.57, 30.39], [-0.22, 0.56, 30.69], [-5.13, 7.88, 31.96], [-3.13, 9.35, 31.74], [-1.4, 3.97, 7.14], [-0.35, 5.73, 8.23], [4.61, 7.84, 7.96], [-2.99, 3.38, 8.82], [1.63, 5.36, 9.45], [0.16, 1.22, 10.12], [-1.71, 2.93, 10.84], [-0.0, 4.85, 11.46], [4.49, 6.86, 12.31], [-2.99, 2.45, 12.81], [1.68, 4.37, 13.47], [-0.0, 0.05, 14.12], [-1.5, 1.88, 14.62], [-0.0, 3.88, 15.43], [-1.68, 5.8, 16.09], [5.98, 7.72, 16.75], [1.5, 3.49, 17.56], [-2.99, 5.32, 18.06], [-1.31, 0.99, 18.72], [-0.0, 2.91, 19.37], [-1.5, 4.74, 19.87], [5.98, 6.75, 20.68], [4.3, 8.67, 21.34], [-2.99, 4.34, 22.0], [7.48, 6.35, 22.81], [-0.0, 1.94, 23.31], [-1.31, 3.86, 23.97], [-0.0, 5.78, 24.62], [4.49, 7.61, 25.12], [-2.99, 3.37, 25.93], [1.31, 5.29, 26.59], [-0.09, 1.03, 27.2], [-1.49, 3.07, 28.06], [0.03, 4.84, 28.6], [4.77, 6.77, 29.12], [-2.93, 2.46, 29.9], [1.52, 4.29, 30.45], [2.78, 6.66, 30.69], [-2.06, 1.73, 31.95], [0.03, 3.21, 32.24], [-0.59, 7.1, 48.86], [-1.09, 4.67, 47.9], [-2.09, 6.05, 45.72], [0.41, 5.71, 45.74], [-0.59, 7.09, 43.56], [-1.09, 4.67, 42.67], [-0.59, 7.09, 40.68], [-1.09, 4.67, 39.79], [-2.09, 6.05, 37.6], [0.4, 5.7, 37.64], [-0.58, 7.1, 35.46], [-1.07, 4.69, 34.45], [1.4, 4.32, 48.86], [0.9, 1.9, 47.9], [-0.09, 3.28, 45.72], [2.4, 2.93, 45.74], [1.4, 4.32, 43.56], [0.91, 1.89, 42.67], [1.4, 4.32, 40.68], [0.9, 1.89, 39.79], [-0.1, 3.28, 37.59], [2.4, 2.93, 37.62], [1.41, 4.32, 35.46], [0.91, 1.9, 34.45], [-5.58, 7.79, 48.86], [-6.07, 5.36, 47.9], [-7.07, 6.75, 45.72], [-4.58, 6.4, 45.74], [-5.58, 7.79, 43.56], [-6.07, 5.36, 42.67], [-5.58, 7.79, 40.68], [-6.08, 5.36, 39.79], [-7.07, 6.75, 37.59], [-4.58, 6.4, 37.61], [-5.56, 7.8, 35.4], [-6.1, 5.33, 34.44], [2.4, 9.18, 48.86], [1.9, 6.75, 47.9], [0.9, 8.13, 45.72], [3.4, 7.79, 45.74], [2.4, 9.17, 43.56], [1.9, 6.75, 42.67], [2.4, 9.17, 40.68], [1.9, 6.75, 39.79], [0.9, 8.13, 37.62], [3.39, 7.79, 37.64], [2.38, 9.17, 35.47], [1.92, 6.72, 34.56], [4.39, 6.4, 48.86], [3.89, 3.98, 47.9], [2.9, 5.36, 45.72], [5.39, 5.01, 45.74], [4.39, 6.4, 43.56], [3.9, 3.97, 42.67], [4.39, 6.4, 40.68], [3.89, 3.97, 39.79], [2.9, 5.36, 37.62], [5.39, 5.02, 37.65], [4.39, 6.4, 35.48], [3.92, 4.02, 34.5], [-2.58, 9.87, 48.86], [-3.08, 7.44, 47.9], [-4.08, 8.83, 45.72], [-1.59, 8.48, 45.74], [-2.58, 9.87, 43.56], [-3.08, 7.44, 42.67], [-2.59, 9.87, 40.68], [-3.08, 7.44, 39.79], [-4.09, 8.82, 37.6], [-1.59, 8.48, 37.64], [-2.59, 9.87, 35.49], [-3.03, 7.44, 34.5], [-3.58, 5.02, 48.86], [4.89, 8.83, 47.9], [-5.08, 3.97, 45.72], [-2.58, 3.63, 45.74], [-3.58, 5.01, 43.56], [4.89, 8.83, 42.67], [-3.58, 5.01, 40.68], [4.89, 8.83, 39.79], [-5.08, 3.97, 37.6], [-2.59, 3.63, 37.61], [-3.58, 5.01, 35.45], [4.83, 8.84, 34.47], [-1.59, 2.24, 48.86], [6.89, 6.06, 47.9], [5.89, 7.44, 45.72], [-0.59, 0.85, 45.74], [-1.59, 2.24, 43.56], [6.89, 6.05, 42.67], [-1.59, 2.24, 40.68], [6.88, 6.05, 39.79], [5.89, 7.45, 37.6], [-0.6, 0.86, 37.62], [-1.6, 2.24, 35.42], [6.87, 6.02, 34.52], [0.41, 11.95, 48.86], [-0.09, 9.52, 47.9], [-1.09, 10.91, 45.72], [1.4, 10.56, 45.74], [0.41, 11.95, 43.56], [-0.09, 9.52, 42.67], [0.4, 11.95, 40.68], [-0.09, 9.52, 39.79], [-1.09, 10.91, 37.62], [1.4, 10.56, 37.64], [0.38, 11.94, 35.46], [-0.14, 9.54, 34.54]], "relaxed_positions_A": [[1.59, 10.21, 7.14], [-6.33, 5.73, 8.23], [-1.37, 7.84, 7.96], [0.0, 9.62, 8.82], [-4.35, 5.36, 9.45], [3.15, 7.46, 10.12], [1.28, 9.18, 10.84], [-5.98, 4.85, 11.46], [-1.5, 6.86, 12.31], [0.0, 8.69, 12.81], [-4.3, 4.37, 13.47], [2.99, 6.29, 14.12], [1.5, 8.12, 14.62], [2.99, 10.12, 15.43], [-7.66, 5.8, 16.09], [0.0, 7.72, 16.75], [-4.49, 3.49, 17.56], [0.0, 11.56, 18.06], [1.68, 7.23, 18.72], [2.99, 9.15, 19.37], [1.5, 10.98, 19.87], [0.0, 6.75, 20.68], [-1.68, 8.67, 21.34], [0.0, 10.59, 22.0], [1.5, 6.35, 22.81], [2.99, 8.18, 23.31], [1.68, 10.1, 23.97], [-5.98, 5.78, 24.62], [-1.5, 7.61, 25.12], [0.0, 9.62, 25.93], [-4.67, 5.29, 26.59], [2.99, 7.19, 27.25], [1.53, 9.25, 27.99], [-5.97, 4.8, 28.56], [-1.22, 6.82, 29.2], [0.14, 8.74, 29.87], [-4.47, 4.28, 30.38], [-3.24, 6.59, 30.73], [1.16, 8.12, 31.89], [3.05, 9.76, 32.42], [4.58, 3.97, 7.14], [5.63, 5.73, 8.23], [1.62, 1.6, 7.96], [2.99, 3.38, 8.82], [7.62, 5.36, 9.45], [-2.83, 7.46, 10.12], [-4.7, 9.18, 10.84], [5.98, 4.85, 11.46], [-7.48, 6.86, 12.31], [2.99, 2.45, 12.81], [-1.31, 10.61, 13.47], [-2.99, 6.29, 14.12], [-4.49, 8.12, 14.62], [-2.99, 10.12, 15.43], [4.3, 5.8, 16.09], [-5.98, 7.72, 16.75], [-1.5, 9.73, 17.56], [2.99, 5.32, 18.06], [-4.3, 7.23, 18.72], [-2.99, 9.15, 19.37], [4.49, 4.74, 19.87], [-5.98, 6.75, 20.68], [1.31, 2.43, 21.34], [2.99, 4.34, 22.0], [-4.49, 6.35, 22.81], [-2.99, 8.18, 23.31], [4.67, 3.86, 23.97], [5.98, 5.78, 24.62], [1.5, 1.37, 25.12], [2.99, 3.37, 25.93], [7.29, 5.29, 26.59], [-3.0, 7.22, 27.28], [-4.5, 9.25, 28.11], [6.01, 4.79, 28.58], [-7.28, 6.77, 29.07], [2.97, 2.4, 29.93], [-1.39, 10.58, 30.38], [-0.18, 0.53, 30.77], [-5.12, 7.87, 31.98], [-3.1, 9.32, 31.69], [-1.4, 3.97, 7.14], [-0.35, 5.73, 8.23], [4.61, 7.84, 7.96], [-2.99, 3.38, 8.82], [1.63, 5.36, 9.45], [0.16, 1.22, 10.12], [-1.71, 2.93, 10.84], [-0.0, 4.85, 11.46], [4.49, 6.86, 12.31], [-2.99, 2.45, 12.81], [1.68, 4.37, 13.47], [0.0, 0.05, 14.12], [-1.5, 1.88, 14.62], [0.0, 3.88, 15.43], [-1.68, 5.8, 16.09], [5.98, 7.72, 16.75], [1.5, 3.49, 17.56], [-2.99, 5.32, 18.06], [-1.31, 0.99, 18.72], [0.0, 2.91, 19.37], [-1.5, 4.74, 19.87], [5.98, 6.75, 20.68], [4.3, 8.67, 21.34], [-2.99, 4.34, 22.0], [7.48, 6.35, 22.81], [0.0, 1.94, 23.31], [-1.31, 3.86, 23.97], [0.0, 5.78, 24.62], [4.49, 7.61, 25.12], [-2.99, 3.37, 25.93], [1.31, 5.29, 26.59], [-0.09, 1.03, 27.2], [-1.49, 3.07, 28.07], [0.03, 4.85, 28.6], [4.77, 6.78, 29.12], [-2.92, 2.47, 29.91], [1.52, 4.29, 30.44], [2.8, 6.63, 30.68], [-2.06, 1.73, 31.97], [0.03, 3.2, 32.23], [-0.6, 7.1, 48.88], [-1.09, 4.67, 47.92], [-2.09, 6.06, 45.74], [0.4, 5.71, 45.77], [-0.6, 7.09, 43.59], [-1.09, 4.67, 42.7], [-0.6, 7.1, 40.7], [-1.1, 4.67, 39.81], [-2.09, 6.05, 37.61], [0.4, 5.7, 37.64], [-0.58, 7.1, 35.47], [-1.07, 4.69, 34.44], [1.4, 4.32, 48.88], [0.9, 1.9, 47.92], [-0.1, 3.28, 45.74], [2.4, 2.94, 45.77], [1.4, 4.32, 43.59], [0.9, 1.89, 42.7], [1.4, 4.32, 40.7], [0.9, 1.89, 39.81], [-0.1, 3.28, 37.6], [2.4, 2.93, 37.63], [1.41, 4.32, 35.46], [0.91, 1.91, 34.44], [-5.58, 7.79, 48.88], [-6.08, 5.36, 47.92], [-7.08, 6.75, 45.74], [-4.58, 6.4, 45.77], [-5.58, 7.79, 43.59], [-6.08, 5.36, 42.7], [-5.58, 7.79, 40.7], [-6.08, 5.36, 39.81], [-7.07, 6.75, 37.59], [-4.59, 6.4, 37.62], [-5.55, 7.8, 35.39], [-6.1, 5.32, 34.43], [2.4, 9.18, 48.88], [1.9, 6.75, 47.92], [0.9, 8.14, 45.74], [3.39, 7.79, 45.77], [2.4, 9.17, 43.59], [1.9, 6.75, 42.7], [2.39, 9.18, 40.7], [1.9, 6.75, 39.81], [0.9, 8.13, 37.62], [3.39, 7.79, 37.65], [2.37, 9.17, 35.47], [1.92, 6.72, 34.56], [4.39, 6.4, 48.88], [3.89, 3.98, 47.92], [2.89, 5.36, 45.74], [5.39, 5.02, 45.77], [4.39, 6.4, 43.59], [3.89, 3.98, 42.7], [4.39, 6.4, 40.7], [3.89, 3.97, 39.81], [2.89, 5.36, 37.63], [5.39, 5.02, 37.65], [4.39, 6.4, 35.48], [3.91, 4.02, 34.5], [-2.59, 9.87, 48.88], [-3.09, 7.44, 47.92], [-4.08, 8.83, 45.74], [-1.59, 8.48, 45.77], [-2.59, 9.87, 43.59], [-3.09, 7.44, 42.7], [-2.59, 9.87, 40.7], [-3.09, 7.44, 39.81], [-4.09, 8.83, 37.61], [-1.59, 8.48, 37.65], [-2.59, 9.87, 35.48], [-3.03, 7.43, 34.5], [-3.59, 5.02, 48.88], [4.89, 8.83, 47.92], [-5.08, 3.98, 45.74], [-2.59, 3.63, 45.77], [-3.59, 5.01, 43.59], [4.89, 8.83, 42.7], [-3.59, 5.01, 40.7], [4.89, 8.83, 39.81], [-5.08, 3.98, 37.61], [-2.59, 3.62, 37.62], [-3.59, 5.01, 35.45], [4.81, 8.84, 34.47], [-1.59, 2.24, 48.88], [6.88, 6.06, 47.92], [5.88, 7.44, 45.74], [-0.6, 0.86, 45.77], [-1.59, 2.24, 43.59], [6.88, 6.06, 42.7], [-1.59, 2.24, 40.7], [6.88, 6.06, 39.81], [5.89, 7.45, 37.61], [-0.6, 0.86, 37.63], [-1.6, 2.24, 35.41], [6.87, 6.02, 34.52], [0.4, 11.95, 48.88], [-0.1, 9.53, 47.92], [-1.09, 10.91, 45.74], [1.4, 10.56, 45.77], [0.4, 11.95, 43.59], [-0.1, 9.52, 42.7], [0.4, 11.95, 40.7], [-0.1, 9.52, 39.81], [-1.1, 10.91, 37.63], [1.4, 10.57, 37.64], [0.38, 11.94, 35.46], [-0.14, 9.55, 34.53]], "largest_force_eV_per_A": 0.03}, "notes_on_the_results": {"warnings": ["ZrSiS has few states at its Fermi level, which its faces, strain or doping can therefore move, and it's calculated without spin–orbit coupling."]}, "run_times": ["structure search with the learned potential PET-MAD and D3 (228 atoms): 379 s on 16 vCPUs (AMD EPYC).", "r²SCAN+rVV10 potentials and edges of a bulk crystal in our DFT code (8 atoms): 7 s on 16 vCPUs (Intel Xeon).", "HSE06 band edges of a bulk crystal in our DFT code (8 atoms): 15 s on 16 vCPUs (AMD EPYC).", "r²SCAN+rVV10 relaxation of a slab in our DFT code, 5 runs (108 to 228 atoms): 56 to 2,380 s each on 16 vCPUs (AMD EPYC, Intel Xeon).", "r²SCAN+rVV10 single point of a slab in our DFT code, 2 runs (228 atoms): 704 to 948 s each on 60 vCPUs (Intel Xeon).", "r²SCAN+rVV10 single point of a slab in our DFT code, 3 runs (108 to 120 atoms): 96 to 413 s each on 16 vCPUs (AMD EPYC, Intel Xeon)."]}